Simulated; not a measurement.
{"material": "P6/mmm VB₂(10-12) on P-1 In₄Sn₃O₁₂(001)", "family": "metals on semiconductors and insulators", "design": {"substrate": "In4Sn3O12", "film": "VB2", "fit": 1}, "method": "One abrupt interface between two stoichiometric slabs in vacuum, at 0 K, with the film strained to the substrate. Indices are on the axes of each space group's standard setting. Each crystal was relaxed beforehand in r²SCAN+rVV10 in VASP. The learned potential PET-MAD ranked its faces and endings, and with D3 chose the arrangement, and but for magnetic metals and some other magnets set the film's thinning and inner displacements and each slab's far face, which DFT holds as they are. r²SCAN+rVV10 in our DFT code (PAW, 480 eV, dipole correction) relaxed up to 6 Å on each side of the interface, and the same atoms of each slab alone, for up to three pairs of endings. The values are those of the pair with the highest work of separation less the cost of its two cuts, which is the potential's less what the bare slabs gain in DFT. Band edges are those of the unstrained bulk crystals in HSE06, plus any spin–orbit shift from r²SCAN in VASP, lined up by the atoms' potentials in each slab's middle, and followed to the interface along any field there.", "check_against_measurements": {"summary": "The barriers were compared with published measurements on 249 pairs, whatever face was measured and with a pair's two barriers related by its measured gap, and were 0.45 eV off for electrons and 0.53 for holes (root mean square), with the largest misses on wide gaps. Their differences between two substrates under one metal beat predicting none, though for electrons only narrowly without the gaps of over 5 eV, but those between two metals on one substrate didn't: they were 0.44 eV off against 0.38, though 70% of those measured at 0.2 eV or more had the right sign. The works were compared with those of 62 pairs, mostly from liquid drops on ceramics or glass and then raised by 28% (the median by which the solid metals' calculated surface energies exceed their liquids' measured surface tensions), and were 0.76 J/m² too high on average, most of all on nitrides, SiC and diamond, and their differences were worse than predicting none (1.04 against 0.54 J/m²). The dipole is unchecked. Where two metals' barriers were calculated to differ by 0.65 eV or more, the measured difference was typically a third of that, so a ranking of metals is the calculation's, and may not hold in real contacts. The 25 electron barriers that were calculated at 0.6 eV or less, with 1.5 eV or more for holes, were 0.5 eV too low on average. About a fifth of the library was added after this comparison: most of its magnets, ordered alloys and semimetals, every crystal of over 24 atoms, and those with Pr, Nd or a noble gas. Eleven electron barriers with those metals, seven of them Cr's, were then 0.77 eV off, or 0.43 without Cr on BN, which was 2.2 eV too low. Three more were stopped unfinished.", "properties": {"electron barrier": {"bar": "missed, with an error in a change of substrate of 0.63 eV, against a bar of 0.40 and 1.31 for predicting no change", "least_change_taken_as_resolved": "0.65 eV"}, "hole barrier": {"bar": "missed, with an error in a change of substrate of 0.80 eV, against a bar of 0.40 and 1.71 for predicting no change", "least_change_taken_as_resolved": "0.8 eV"}}, "failed": {"a barrier's change between two metals on one substrate": "an error of 0.44 eV, against a bar of 0.40 and 0.38 for predicting no change", "work of separation": "an error in a change of 1.04 J/m², against a bar of 0.45 and 0.54 for predicting no change"}}, "known_limit": "Against measurements of liquid metals on crystals with a gap, this method's works of separation did worse than predicting no change. They are those of ideal, clean faces, and can be many times the measured ones, above all on diamond, SiC and nitrides.", "warnings": ["Only those faces of In₄Sn₃O₁₂ that have small cells were tried, so it may have one of lower energy.", "In₄Sn₃O₁₂ is an ordered cell, which stands for a crystal whose mixed atoms are usually disordered.", "Nothing tests how far the two crystals would react in time, or whether this interface could be grown. Other faces, endings or oxygen contents can give very different values."], "caution": "Some of these results are doubtful; see the notes after them.", "substrate": {"formula": "In4Sn3O12", "space_group": "P-1", "lattice_lengths_A": [6.178, 6.266, 12.492], "face": "(001)", "cells_in_the_ending": 1, "outer_planes_before_relaxing": "SnO₂, InO at 0.6 Å, O at 1.4 Å, InO at 1.9 Å", "on_the_relaxed_bare_face": "each element's outermost atom lies at a depth of 0.0 Å for O, 0.5 Å for Sn and 1.0 Å for In", "hse06_gap_eV": 2.78, "r2scan_rvv10_gap_without_spin_orbit_coupling_eV": 1.78, "spin_orbit_coupling_included": true, "bare_ionisation_energy_eV": 8.17, "bare_electron_affinity_eV": 5.39}, "film": {"formula": "VB2", "space_group": "P6/mmm", "lattice_lengths_A": [2.986, 2.986, 3.008], "face": "(10-12)", "cells_in_the_ending": 1, "outer_planes_before_relaxing": "V, B at 0.4 Å, B at 0.9 Å, V at 1.3 Å", "on_the_relaxed_bare_face": "each element's outermost atom lies at a depth of 0.0 Å for V and 0.3 Å for B", "note": "The lattice lengths are the unstrained crystal's, and the bare levels the strained film's.", "bare_work_function_eV": 3.88}, "fit": "6 cells of VB₂(10-12) on 3 of In₄Sn₃O₁₂(001), with [1-210] along [100], in 114.6 Å² and 372 atoms; the film is strained by +3.6% and +3.2% in the plane and −0.8% along its normal", "values": {"electron_barrier_eV": -0.47, "hole_barrier_eV": 3.25, "work_of_separation_J_per_m2": 2.73, "shortest_distance_across_A": 1.81, "interface_dipole_eV": -1.05}, "standard_errors": {"work_of_separation_J_per_m2": 0.04, "electron_barrier_eV": 0.47, "hole_barrier_eV": 0.47, "interface_dipole_eV": 0.47, "shortest_distance_across_A": 0.09}, "definitions": {"electron_barrier_eV": "The substrate's conduction edge less the Fermi level.", "hole_barrier_eV": "The Fermi level less the substrate's valence edge.", "work_of_separation_J_per_m2": "The energy to part the interface into two relaxed slabs, with the film still strained.", "shortest_distance_across_A": "The shortest distance between an atom of the substrate and one of the film.", "interface_dipole_eV": "How far joining raises the film's levels against the substrate's, from where a common vacuum level puts them.", "standard_errors": "Rough allowances for tied endings, a field in a slab, charge in r²SCAN's bands or a semimetal's gap on the k-mesh. They aren't statistical, and leave out the method's own error."}, "search": ["the learned potential PET-MAD, with D3's dispersion, relaxed 96 placings of 6 pairs of endings, and has a work of separation of 2.94 J/m² for this one", "In₄Sn₃O₁₂ ends, before relaxing and in one cell of its face, in SnO₂, InO at 0.6 Å, O at 1.4 Å, InO at 1.9 Å", "VB₂ ends, before relaxing and in one cell of its face, in V, B at 0.4 Å, B at 0.9 Å, V at 1.3 Å"], "other_endings": ["in the same DFT with In₄Sn₃O₁₂ ending in InO₂, SnO at 0.7 Å, O at 1.5 Å, InO at 1.9 Å, which ranks 0.06 J/m² behind: electron barrier −0.58 eV, hole barrier 3.36 eV, dipole −1.04 eV and work of separation 2.81 J/m², with a bare ionisation energy of 8.27 eV for In₄Sn₃O₁₂ and V–O nearest across (its joined cell's furthest atom, of O, moved 1.97 Å; less sure, for charge in r²SCAN's own bands, a negative barrier, a rearranged joined cell and the start of a reaction or of mixing)", "in the same DFT with In₄Sn₃O₁₂ ending in InO, O at 0.5 Å, SnO at 1.3 Å, InO₂ at 1.9 Å (the cut goes through a plane of InO₂, and leaves it partly filled, with InO), which ranks 0.29 J/m² behind: electron barrier −0.86 eV, hole barrier 3.64 eV, dipole −1.00 eV and work of separation 2.56 J/m², with a bare ionisation energy of 8.51 eV for In₄Sn₃O₁₂ and V–O nearest across (its joined cell's furthest atom, of O, moved 1.69 Å; less sure, for charge in r²SCAN's own bands, a negative barrier, a rearranged joined cell and the start of a reaction or of mixing)", "another pair of endings ties with the first, in this ranking or in the potential's alone, so its values could have come first"], "bonding": "shortest distance across 1.81 Å (V–O, the film's atom first); contacts within 1.17 times their covalent radii and 0.7 Å of both atoms' shortest: V–O 10.5 per nm² at 1.81–2.44 Å, B–In 2.6 per nm² at 2.33–2.63 Å, V–Sn 1.7 per nm² at 2.58–3.16 Å", "structure": {"cell_A": [[6.178, 0.0, 0.0], [-3.033, 18.551, 0.0], [0.0, 0.0, 48.0]], "symbols": "O O Sn O In O In O O Sn O O In O O Sn In O O O O In Sn O O In O O Sn O O In O In O Sn O O O O Sn O In O In O O Sn O O In O O Sn In O O O O In Sn O O In O O Sn O O In O In O Sn O O O O Sn O In O In O O Sn O O In O O Sn In O O O O In Sn O O In O O Sn O O In O In O Sn O O O O Sn O In O In O O Sn O O In O O Sn In O O O O In Sn O O In O O Sn O O In O In O Sn O O O O Sn O In O In O O Sn O O In O O Sn In O O O O In Sn O O In O O Sn O O In O In O Sn O O O O Sn O In O In O O Sn O O In O O Sn In O O O O In Sn O O In O O Sn O O In O In O Sn O O B B V B B V B B V B B V B B V B B V B B V B B V B B V B B V B B V B B V B B V B B V B B V B B V B B V B B V B B V B B V B B V B B V B B V B B V B B V B B V B B V B B V B B V B B V B B V B B V B B V B B V B B V B B V B B V B B V B B V B B V B B V B B V B B V B B V B B V B B V B B V B B V", "substrate_atoms": 228, "positions_from_the_learned_potential_A": [[2.89, 1.64, 6.9], [0.22, 0.26, 6.77], [4.74, 1.06, 7.31], [5.0, 3.17, 7.5], [2.94, 3.55, 7.81], [2.59, 5.56, 8.11], [1.58, 0.53, 8.35], [1.41, 2.68, 8.91], [5.3, 1.22, 9.28], [-0.46, 3.22, 9.44], [-0.2, 5.2, 9.67], [3.72, 3.62, 10.0], [3.41, 5.78, 10.25], [2.64, 0.81, 10.44], [0.32, 3.02, 11.33], [2.39, 2.65, 11.31], [0.4, 5.58, 11.76], [2.31, 4.69, 11.97], [5.53, 0.03, 11.97], [1.65, 1.33, 12.87], [3.86, 2.85, 12.87], [5.75, 1.95, 13.05], [3.76, 4.86, 13.53], [-0.33, 4.61, 13.58], [4.47, 0.53, 14.33], [2.62, 1.77, 14.65], [2.43, 3.97, 14.84], [0.27, 2.34, 15.09], [0.49, 4.35, 15.47], [1.87, 0.14, 15.91], [4.76, 4.83, 15.98], [5.5, 0.78, 16.24], [3.64, 1.98, 16.55], [3.42, 3.92, 17.32], [1.24, 4.09, 17.39], [2.48, 0.66, 17.83], [0.48, 1.33, 17.94], [3.3, 6.0, 17.98], [4.95, 3.95, 18.93], [2.61, 2.44, 18.98], [0.6, 3.1, 19.08], [0.83, 5.86, 19.53], [4.83, 6.03, 19.59], [5.62, 1.79, 20.36], [3.76, 2.99, 20.67], [3.49, 5.13, 20.94], [1.21, 3.63, 21.01], [1.58, 5.61, 21.45], [2.82, 1.43, 21.83], [-0.35, 5.98, 22.07], [0.46, 2.0, 22.26], [4.8, 3.24, 22.58], [2.4, 5.34, 23.33], [4.49, 5.09, 23.39], [3.51, 1.82, 23.87], [5.4, 0.92, 24.05], [1.43, 2.44, 24.05], [3.76, 3.75, 24.98], [-0.19, 5.22, 24.94], [1.71, 4.36, 25.15], [0.71, 1.09, 25.54], [2.78, 0.87, 25.75], [0.51, 2.87, 26.53], [4.86, 4.22, 26.71], [5.66, 0.12, 26.9], [2.33, 4.84, 27.25], [3.74, 0.6, 27.58], [3.86, 2.67, 27.89], [1.94, 1.01, 28.49], [1.65, 3.19, 28.42], [-0.36, 4.36, 28.66], [0.63, 0.1, 29.77], [4.86, 0.75, 29.35], [4.8, 2.75, 29.79], [2.49, 4.23, 30.26], [0.61, 2.63, 30.38], [1.88, 7.82, 6.9], [-0.79, 6.44, 6.77], [3.73, 7.24, 7.31], [3.99, 9.36, 7.5], [1.93, 9.74, 7.81], [1.58, 11.74, 8.11], [0.57, 6.72, 8.35], [0.4, 8.86, 8.91], [4.29, 7.4, 9.28], [-1.47, 9.4, 9.44], [-1.21, 11.39, 9.67], [2.71, 9.8, 10.0], [2.4, 11.96, 10.25], [1.63, 7.0, 10.44], [-0.69, 9.2, 11.33], [1.38, 8.83, 11.31], [-0.62, 11.76, 11.76], [1.3, 10.87, 11.97], [4.52, 6.21, 11.97], [0.64, 7.51, 12.87], [2.85, 9.03, 12.87], [4.74, 8.13, 13.05], [2.75, 11.05, 13.53], [-1.34, 10.79, 13.58], [3.46, 6.71, 14.33], [1.61, 7.95, 14.65], [1.42, 10.16, 14.84], [-0.74, 8.52, 15.09], [-0.52, 10.53, 15.47], [0.86, 6.32, 15.91], [3.75, 11.01, 15.98], [4.49, 6.97, 16.24], [2.63, 8.16, 16.55], [2.41, 10.1, 17.32], [0.23, 10.27, 17.39], [1.47, 6.85, 17.83], [-0.53, 7.51, 17.94], [2.29, 12.18, 17.98], [3.93, 10.14, 18.93], [1.6, 8.62, 18.98], [-0.41, 9.29, 19.08], [-0.18, 12.05, 19.53], [3.82, 12.22, 19.59], [4.61, 7.97, 20.36], [2.75, 9.17, 20.67], [2.48, 11.31, 20.94], [0.2, 9.81, 21.01], [0.57, 11.79, 21.45], [1.81, 7.62, 21.83], [-1.37, 12.16, 22.07], [-0.55, 8.18, 22.26], [3.78, 9.42, 22.58], [1.39, 11.53, 23.33], [3.47, 11.27, 23.39], [2.5, 8.0, 23.87], [4.39, 7.1, 24.05], [0.42, 8.62, 24.05], [2.74, 9.93, 24.95], [-1.21, 11.45, 24.94], [0.67, 10.54, 25.09], [-0.34, 7.27, 25.51], [1.72, 7.07, 25.76], [-0.59, 9.08, 26.43], [3.81, 10.42, 26.67], [4.56, 6.38, 26.82], [1.26, 11.06, 27.13], [2.68, 6.79, 27.56], [2.74, 8.87, 27.8], [0.9, 7.3, 28.61], [0.51, 9.4, 28.22], [-1.43, 10.4, 28.67], [-0.42, 6.19, 29.71], [3.86, 7.03, 29.32], [3.39, 8.98, 29.75], [1.37, 10.16, 29.98], [-0.63, 8.96, 31.15], [0.87, 14.0, 6.9], [-1.8, 12.62, 6.77], [2.72, 13.43, 7.31], [2.98, 15.54, 7.5], [0.92, 15.92, 7.81], [0.57, 17.93, 8.11], [-0.44, 12.9, 8.35], [-0.61, 15.04, 8.91], [3.28, 13.59, 9.28], [-2.48, 15.59, 9.44], [-2.22, 17.57, 9.67], [1.7, 15.99, 10.0], [1.39, 18.15, 10.25], [0.61, 13.18, 10.44], [-1.7, 15.39, 11.33], [0.37, 15.01, 11.31], [-1.63, 17.95, 11.76], [0.29, 17.06, 11.97], [3.51, 12.39, 11.97], [-0.37, 13.7, 12.87], [1.84, 15.21, 12.87], [3.73, 14.32, 13.05], [1.74, 17.23, 13.53], [-2.35, 16.98, 13.58], [2.44, 12.9, 14.33], [0.6, 14.14, 14.65], [0.41, 16.34, 14.84], [-1.76, 14.7, 15.09], [-1.53, 16.71, 15.47], [-0.15, 12.51, 15.91], [2.74, 17.19, 15.98], [3.48, 13.15, 16.24], [1.62, 14.35, 16.55], [1.39, 16.29, 17.32], [-0.78, 16.46, 17.39], [0.46, 13.03, 17.83], [-1.55, 13.69, 17.94], [1.28, 18.37, 17.98], [2.92, 16.32, 18.93], [0.59, 14.81, 18.98], [-1.42, 15.47, 19.08], [-1.19, 18.23, 19.53], [2.81, 18.4, 19.59], [3.6, 14.16, 20.36], [1.74, 15.35, 20.67], [1.47, 17.49, 20.94], [-0.81, 16.0, 21.01], [-0.44, 17.97, 21.45], [0.8, 13.8, 21.83], [-2.38, 18.34, 22.07], [-1.56, 14.37, 22.26], [2.77, 15.61, 22.58], [0.38, 17.71, 23.33], [2.46, 17.45, 23.39], [1.49, 14.18, 23.87], [3.38, 13.29, 24.05], [-0.59, 14.81, 24.05], [1.73, 16.11, 24.95], [-2.22, 17.59, 24.93], [-0.32, 16.75, 25.13], [-1.36, 13.51, 25.55], [0.69, 13.38, 25.8], [-1.56, 15.34, 26.58], [2.78, 16.55, 26.68], [3.56, 12.57, 26.85], [0.36, 17.19, 27.19], [1.64, 12.99, 27.56], [1.93, 15.03, 27.92], [-0.15, 13.48, 28.63], [-0.35, 15.62, 28.43], [-2.16, 16.46, 29.38], [-1.52, 12.29, 29.66], [2.7, 13.02, 29.33], [2.55, 14.97, 29.95], [1.02, 16.46, 29.89], [-0.68, 15.08, 31.17], [0.88, 1.72, 41.23], [5.51, 2.54, 41.01], [5.51, 0.39, 40.47], [2.47, 16.53, 40.3], [0.93, 17.28, 39.86], [0.88, 2.61, 39.26], [0.87, 0.24, 38.86], [5.51, 1.02, 38.42], [2.47, 17.25, 38.01], [5.51, 2.57, 37.58], [3.97, 3.34, 37.16], [0.87, 0.99, 36.73], [-2.17, 17.22, 36.31], [2.47, 17.98, 35.88], [5.5, 3.29, 35.42], [5.5, 0.96, 35.0], [3.95, 1.73, 34.57], [-2.19, 17.93, 34.18], [0.84, 3.24, 33.62], [2.45, 16.38, 33.23], [5.46, 1.62, 32.93], [2.44, 17.94, 32.36], [3.95, 0.13, 32.12], [0.74, 16.43, 31.69], [0.9, 7.9, 41.23], [-0.65, 8.73, 41.01], [-0.65, 6.57, 40.47], [-0.66, 4.16, 40.3], [3.98, 4.91, 39.86], [0.9, 8.79, 39.26], [0.89, 6.42, 38.86], [-0.65, 7.21, 38.42], [-0.66, 4.88, 38.01], [-0.65, 8.76, 37.58], [3.99, 9.52, 37.16], [0.89, 7.18, 36.73], [0.88, 4.85, 36.29], [-0.66, 5.61, 35.87], [-0.63, 9.47, 35.47], [-0.65, 7.14, 35.01], [3.99, 7.9, 34.58], [0.84, 5.58, 34.16], [0.93, 9.45, 33.72], [5.48, 4.0, 33.19], [-0.65, 7.92, 32.85], [-0.71, 5.61, 32.28], [3.93, 6.37, 32.13], [3.73, 4.24, 31.64], [0.91, 14.09, 41.23], [-0.63, 14.91, 41.01], [-0.63, 12.75, 40.47], [-0.64, 10.34, 40.3], [4.0, 11.09, 39.86], [0.92, 14.98, 39.26], [0.91, 12.6, 38.86], [-0.63, 13.39, 38.42], [-0.64, 11.06, 38.01], [-0.63, 14.94, 37.58], [-2.17, 15.7, 37.16], [0.91, 13.36, 36.73], [0.92, 11.05, 36.32], [-0.63, 11.81, 35.89], [-0.63, 15.64, 35.47], [-0.62, 13.33, 35.02], [-2.16, 14.08, 34.56], [0.94, 11.78, 34.22], [0.92, 15.62, 33.72], [-0.6, 10.28, 33.44], [-0.6, 14.11, 32.84], [-0.55, 11.84, 32.38], [4.05, 12.46, 32.02], [4.24, 10.25, 31.83], [3.97, 1.72, 41.23], [2.42, 2.54, 41.01], [2.42, 0.39, 40.47], [-0.62, 16.53, 40.3], [-2.16, 17.28, 39.86], [3.97, 2.61, 39.26], [3.96, 0.24, 38.86], [2.42, 1.02, 38.42], [-0.62, 17.25, 38.01], [2.42, 2.57, 37.58], [0.88, 3.34, 37.16], [3.96, 0.99, 36.73], [0.92, 17.23, 36.32], [-0.63, 17.98, 35.89], [2.41, 3.29, 35.43], [2.4, 0.96, 35.0], [0.86, 1.72, 34.55], [0.92, 17.93, 34.22], [3.94, 3.25, 33.65], [-0.63, 16.44, 33.41], [2.43, 1.61, 32.95], [-0.61, 17.99, 32.37], [0.86, 0.09, 32.07], [-1.98, 16.38, 31.72], [3.98, 7.9, 41.23], [2.44, 8.73, 41.01], [2.44, 6.57, 40.47], [2.43, 4.16, 40.3], [0.89, 4.91, 39.86], [3.99, 8.79, 39.26], [3.98, 6.42, 38.86], [2.44, 7.21, 38.42], [2.43, 4.88, 38.01], [2.44, 8.76, 37.58], [0.9, 9.52, 37.16], [3.98, 7.18, 36.73], [3.97, 4.85, 36.3], [2.42, 5.61, 35.86], [2.45, 9.48, 35.45], [2.43, 7.15, 35.01], [0.89, 7.9, 34.57], [3.97, 5.58, 34.2], [4.0, 9.45, 33.75], [2.39, 4.03, 33.27], [2.44, 7.87, 32.96], [2.39, 5.74, 32.43], [0.86, 6.36, 32.02], [1.04, 4.14, 31.56], [-2.18, 14.09, 41.23], [2.46, 14.91, 41.01], [2.46, 12.75, 40.47], [2.45, 10.34, 40.3], [0.91, 11.09, 39.86], [-2.17, 14.98, 39.26], [4.0, 12.6, 38.86], [2.46, 13.39, 38.42], [2.45, 11.06, 38.01], [2.46, 14.94, 37.58], [0.92, 15.7, 37.16], [-2.18, 13.36, 36.73], [4.0, 11.05, 36.31], [2.47, 11.8, 35.88], [2.46, 15.65, 35.44], [2.47, 13.33, 35.0], [0.92, 14.08, 34.56], [4.02, 11.79, 34.2], [-2.18, 15.62, 33.71], [2.46, 10.2, 33.22], [2.47, 14.02, 32.88], [2.5, 11.78, 32.36], [0.98, 12.5, 32.11], [0.81, 10.27, 31.66]], "relaxed_positions_A": [[2.89, 1.64, 6.9], [0.22, 0.26, 6.77], [4.74, 1.06, 7.31], [5.0, 3.17, 7.5], [2.94, 3.55, 7.81], [2.59, 5.56, 8.11], [1.58, 0.53, 8.35], [1.41, 2.68, 8.91], [5.3, 1.22, 9.28], [-0.46, 3.22, 9.44], [-0.2, 5.2, 9.67], [3.72, 3.62, 10.0], [3.41, 5.78, 10.25], [2.64, 0.81, 10.44], [0.32, 3.02, 11.33], [2.39, 2.65, 11.31], [0.4, 5.58, 11.76], [2.31, 4.69, 11.97], [5.53, 0.03, 11.97], [1.65, 1.33, 12.87], [3.86, 2.85, 12.87], [5.75, 1.95, 13.05], [3.76, 4.86, 13.53], [-0.33, 4.61, 13.58], [4.47, 0.53, 14.33], [2.62, 1.77, 14.65], [2.43, 3.97, 14.84], [0.27, 2.34, 15.09], [0.49, 4.35, 15.47], [1.87, 0.14, 15.91], [4.76, 4.83, 15.98], [5.5, 0.78, 16.24], [3.64, 1.98, 16.55], [3.42, 3.92, 17.32], [1.24, 4.09, 17.39], [2.48, 0.66, 17.83], [0.48, 1.33, 17.94], [3.3, 6.0, 17.98], [4.95, 3.95, 18.93], [2.61, 2.44, 18.98], [0.6, 3.1, 19.08], [0.83, 5.86, 19.53], [4.83, 6.03, 19.59], [5.62, 1.79, 20.36], [3.76, 2.99, 20.67], [3.49, 5.13, 20.94], [1.21, 3.63, 21.01], [1.58, 5.61, 21.45], [2.82, 1.43, 21.83], [-0.35, 5.98, 22.07], [0.46, 2.0, 22.26], [4.8, 3.24, 22.58], [2.4, 5.34, 23.33], [4.49, 5.09, 23.39], [3.51, 1.82, 23.87], [5.4, 0.92, 24.05], [1.43, 2.44, 24.05], [3.76, 3.75, 24.97], [-0.19, 5.22, 24.91], [1.7, 4.36, 25.17], [0.72, 1.09, 25.55], [2.79, 0.86, 25.73], [0.5, 2.88, 26.51], [4.83, 4.22, 26.72], [5.65, 0.12, 26.88], [2.34, 4.83, 27.24], [3.73, 0.59, 27.58], [3.84, 2.67, 27.87], [1.89, 0.96, 28.38], [1.65, 3.19, 28.41], [-0.38, 4.38, 28.62], [0.62, 0.16, 29.77], [4.82, 0.75, 29.35], [4.81, 2.78, 29.77], [2.48, 4.18, 30.28], [0.63, 2.57, 30.25], [1.88, 7.82, 6.9], [-0.79, 6.44, 6.77], [3.73, 7.24, 7.31], [3.99, 9.36, 7.5], [1.93, 9.74, 7.81], [1.58, 11.74, 8.11], [0.57, 6.72, 8.35], [0.4, 8.86, 8.91], [4.29, 7.4, 9.28], [-1.47, 9.4, 9.44], [-1.21, 11.39, 9.67], [2.71, 9.8, 10.0], [2.4, 11.96, 10.25], [1.63, 7.0, 10.44], [-0.69, 9.2, 11.33], [1.38, 8.83, 11.31], [-0.62, 11.76, 11.76], [1.3, 10.87, 11.97], [4.52, 6.21, 11.97], [0.64, 7.51, 12.87], [2.85, 9.03, 12.87], [4.74, 8.13, 13.05], [2.75, 11.05, 13.53], [-1.34, 10.79, 13.58], [3.46, 6.71, 14.33], [1.61, 7.95, 14.65], [1.42, 10.16, 14.84], [-0.74, 8.52, 15.09], [-0.52, 10.53, 15.47], [0.86, 6.32, 15.91], [3.75, 11.01, 15.98], [4.49, 6.97, 16.24], [2.63, 8.16, 16.55], [2.41, 10.1, 17.32], [0.23, 10.27, 17.39], [1.47, 6.85, 17.83], [-0.53, 7.51, 17.94], [2.29, 12.18, 17.98], [3.93, 10.14, 18.93], [1.6, 8.62, 18.98], [-0.41, 9.29, 19.08], [-0.18, 12.05, 19.53], [3.82, 12.22, 19.59], [4.61, 7.97, 20.36], [2.75, 9.17, 20.67], [2.48, 11.31, 20.94], [0.2, 9.81, 21.01], [0.57, 11.79, 21.45], [1.81, 7.62, 21.83], [-1.37, 12.16, 22.07], [-0.55, 8.18, 22.26], [3.78, 9.42, 22.58], [1.39, 11.53, 23.33], [3.47, 11.27, 23.39], [2.5, 8.0, 23.87], [4.39, 7.1, 24.05], [0.42, 8.62, 24.05], [2.74, 9.93, 24.94], [-1.21, 11.45, 24.92], [0.66, 10.54, 25.11], [-0.34, 7.26, 25.52], [1.71, 7.05, 25.74], [-0.59, 9.08, 26.41], [3.79, 10.41, 26.68], [4.53, 6.38, 26.79], [1.26, 11.05, 27.14], [2.65, 6.79, 27.57], [2.72, 8.86, 27.78], [0.84, 7.27, 28.55], [0.48, 9.39, 28.24], [-1.44, 10.39, 28.63], [-0.45, 6.18, 29.73], [3.81, 7.02, 29.32], [3.38, 9.0, 29.76], [1.39, 10.07, 29.99], [-0.63, 8.96, 31.15], [0.87, 14.0, 6.9], [-1.8, 12.62, 6.77], [2.72, 13.43, 7.31], [2.98, 15.54, 7.5], [0.92, 15.92, 7.81], [0.57, 17.93, 8.11], [-0.44, 12.9, 8.35], [-0.61, 15.04, 8.91], [3.28, 13.59, 9.28], [-2.48, 15.59, 9.44], [-2.22, 17.57, 9.67], [1.7, 15.99, 10.0], [1.39, 18.15, 10.25], [0.61, 13.18, 10.44], [-1.7, 15.39, 11.33], [0.37, 15.01, 11.31], [-1.63, 17.95, 11.76], [0.29, 17.06, 11.97], [3.51, 12.39, 11.97], [-0.37, 13.7, 12.87], [1.84, 15.21, 12.87], [3.73, 14.32, 13.05], [1.74, 17.23, 13.53], [-2.35, 16.98, 13.58], [2.44, 12.9, 14.33], [0.6, 14.14, 14.65], [0.41, 16.34, 14.84], [-1.76, 14.7, 15.09], [-1.53, 16.71, 15.47], [-0.15, 12.51, 15.91], [2.74, 17.19, 15.98], [3.48, 13.15, 16.24], [1.62, 14.35, 16.55], [1.39, 16.29, 17.32], [-0.78, 16.46, 17.39], [0.46, 13.03, 17.83], [-1.55, 13.69, 17.94], [1.28, 18.37, 17.98], [2.92, 16.32, 18.93], [0.59, 14.81, 18.98], [-1.42, 15.47, 19.08], [-1.19, 18.23, 19.53], [2.81, 18.4, 19.59], [3.6, 14.16, 20.36], [1.74, 15.35, 20.67], [1.47, 17.49, 20.94], [-0.81, 16.0, 21.01], [-0.44, 17.97, 21.45], [0.8, 13.8, 21.83], [-2.38, 18.34, 22.07], [-1.56, 14.37, 22.26], [2.77, 15.61, 22.58], [0.38, 17.71, 23.33], [2.46, 17.45, 23.39], [1.49, 14.18, 23.87], [3.38, 13.29, 24.05], [-0.59, 14.81, 24.05], [1.74, 16.11, 24.95], [-2.21, 17.6, 24.9], [-0.32, 16.75, 25.16], [-1.36, 13.51, 25.56], [0.69, 13.35, 25.78], [-1.56, 15.34, 26.56], [2.77, 16.55, 26.71], [3.54, 12.57, 26.84], [0.37, 17.17, 27.19], [1.62, 12.98, 27.57], [1.94, 15.02, 27.9], [-0.19, 13.47, 28.58], [-0.37, 15.62, 28.45], [-2.18, 16.51, 29.33], [-1.54, 12.26, 29.66], [2.67, 13.0, 29.34], [2.58, 14.99, 29.93], [1.02, 16.42, 29.9], [-0.7, 15.09, 31.17], [0.87, 1.66, 41.25], [5.51, 2.48, 41.03], [5.5, 0.32, 40.5], [2.46, 16.46, 40.32], [0.92, 17.21, 39.89], [0.87, 2.54, 39.28], [0.87, 0.17, 38.88], [5.5, 0.96, 38.44], [2.46, 17.18, 38.03], [5.51, 2.51, 37.6], [3.97, 3.27, 37.18], [0.87, 0.93, 36.75], [-2.17, 17.17, 36.33], [2.47, 17.93, 35.91], [5.5, 3.26, 35.45], [5.49, 0.92, 35.04], [3.96, 1.69, 34.6], [-2.19, 17.91, 34.2], [0.85, 3.22, 33.64], [2.45, 16.36, 33.25], [5.47, 1.62, 32.99], [2.44, 17.94, 32.36], [3.96, 0.12, 32.15], [0.74, 16.43, 31.72], [0.89, 7.84, 41.25], [-0.65, 8.66, 41.03], [-0.66, 6.51, 40.5], [-0.66, 4.1, 40.32], [3.97, 4.85, 39.89], [0.89, 8.73, 39.28], [0.89, 6.36, 38.88], [-0.66, 7.14, 38.44], [-0.66, 4.82, 38.03], [-0.65, 8.69, 37.6], [3.98, 9.46, 37.18], [0.89, 7.11, 36.75], [0.88, 4.8, 36.31], [-0.66, 5.57, 35.89], [-0.64, 9.42, 35.5], [-0.66, 7.11, 35.04], [3.98, 7.88, 34.61], [0.84, 5.55, 34.18], [0.92, 9.44, 33.76], [5.49, 3.98, 33.2], [-0.65, 7.97, 32.88], [-0.7, 5.62, 32.29], [3.94, 6.36, 32.15], [3.74, 4.24, 31.67], [0.91, 14.02, 41.25], [-0.63, 14.85, 41.03], [-0.64, 12.69, 40.5], [-0.64, 10.28, 40.32], [3.99, 11.03, 39.89], [0.91, 14.91, 39.28], [0.91, 12.54, 38.88], [-0.64, 13.33, 38.44], [-0.64, 11.0, 38.03], [-0.63, 14.88, 37.6], [-2.18, 15.64, 37.18], [0.91, 13.3, 36.75], [0.91, 10.99, 36.34], [-0.63, 11.76, 35.92], [-0.64, 15.6, 35.49], [-0.63, 13.29, 35.05], [-2.17, 14.05, 34.58], [0.95, 11.74, 34.25], [0.92, 15.6, 33.75], [-0.61, 10.26, 33.47], [-0.61, 14.09, 32.87], [-0.57, 11.84, 32.41], [4.04, 12.47, 32.06], [4.2, 10.27, 31.85], [3.96, 1.66, 41.25], [2.42, 2.48, 41.03], [2.41, 0.32, 40.5], [-0.63, 16.46, 40.32], [-2.17, 17.21, 39.89], [3.96, 2.54, 39.28], [3.96, 0.17, 38.88], [2.41, 0.96, 38.44], [-0.63, 17.18, 38.03], [2.42, 2.51, 37.6], [0.88, 3.27, 37.18], [3.96, 0.93, 36.75], [0.92, 17.17, 36.33], [-0.63, 17.94, 35.92], [2.4, 3.26, 35.45], [2.4, 0.92, 35.04], [0.86, 1.69, 34.59], [0.92, 17.9, 34.26], [3.95, 3.23, 33.68], [-0.64, 16.41, 33.44], [2.42, 1.57, 33.0], [-0.61, 17.99, 32.36], [0.87, 0.09, 32.09], [-2.0, 16.38, 31.76], [3.98, 7.84, 41.25], [2.44, 8.66, 41.03], [2.43, 6.51, 40.5], [2.43, 4.1, 40.32], [0.88, 4.85, 39.89], [3.98, 8.73, 39.28], [3.98, 6.36, 38.88], [2.43, 7.14, 38.44], [2.43, 4.82, 38.03], [2.44, 8.69, 37.6], [0.9, 9.46, 37.18], [3.98, 7.11, 36.75], [3.96, 4.8, 36.32], [2.42, 5.57, 35.89], [2.45, 9.45, 35.48], [2.43, 7.11, 35.03], [0.89, 7.87, 34.59], [3.97, 5.55, 34.23], [3.99, 9.44, 33.78], [2.39, 3.99, 33.28], [2.45, 7.87, 32.99], [2.39, 5.75, 32.41], [0.86, 6.36, 32.04], [1.07, 4.14, 31.58], [-2.18, 14.02, 41.25], [2.46, 14.85, 41.03], [2.45, 12.69, 40.5], [2.44, 10.28, 40.32], [0.9, 11.03, 39.89], [-2.18, 14.91, 39.28], [3.99, 12.54, 38.88], [2.45, 13.33, 38.44], [2.44, 11.0, 38.03], [2.46, 14.88, 37.6], [0.91, 15.64, 37.18], [-2.18, 13.3, 36.75], [4.0, 10.99, 36.33], [2.46, 11.75, 35.92], [2.46, 15.62, 35.46], [2.46, 13.3, 35.03], [0.91, 14.05, 34.59], [3.99, 11.76, 34.24], [-2.19, 15.59, 33.74], [2.46, 10.2, 33.27], [2.46, 14.0, 32.93], [2.49, 11.78, 32.36], [0.96, 12.49, 32.14], [0.8, 10.24, 31.69]], "largest_force_eV_per_A": 0.119}, "notes_on_the_results": {"warnings": ["The Fermi level has reached r²SCAN's own conduction band, whose carriers hold it back, so the barriers are less sure. The edges are read just behind the relaxed atoms.", "A negative barrier's size isn't reliable, since the edges were corrected after the charge had settled, and the k-mesh misses the band's extremum. It means that there is little or no barrier, and that the other is about the gap.", "The joined cell has rearranged, moving an atom of O in In₄Sn₃O₁₂ by 1.6 Å, and another search could end elsewhere.", "The crystals have begun to react or mix, and the values include that. These atoms have lost at least half of their shortest bonds to their own crystal, and are bonded to the other: 1 O of In₄Sn₃O₁₂ (from Sn to V) and 2 O of In₄Sn₃O₁₂ (from In to V)."]}, "run_times": ["structure search with the learned potential PET-MAD and D3 (372 atoms): 2,845 s on 16 vCPUs (AMD EPYC).", "r²SCAN+rVV10 potentials and edges of a bulk crystal in our DFT code (38 atoms): 14 s on 16 vCPUs (AMD EPYC).", "HSE06 band edges of a bulk crystal in our DFT code (38 atoms): 17 s on 60 vCPUs (AMD EPYC).", "r²SCAN+rVV10 relaxation of a slab in our DFT code, 3 runs (372 atoms): 832 to 2,996 s each on 60 vCPUs (AMD EPYC, Intel Xeon).", "r²SCAN+rVV10 single point of a slab in our DFT code, 6 runs (228 to 372 atoms): 162 to 892 s each on 60 vCPUs (AMD EPYC, Intel Xeon).", "r²SCAN+rVV10 relaxation of a slab in our DFT code, 4 runs (144 to 228 atoms): 344 to 1,476 s each on 16 vCPUs (Intel Xeon).", "r²SCAN+rVV10 single point of a slab in our DFT code (144 atoms): 161 s on 16 vCPUs (Intel Xeon)."]}